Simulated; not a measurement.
{"material": "P-3m1 CaCd₂As₂(0001) on P6₃/mmc WSe₂(0001)", "family": "junctions of semiconductors and insulators", "design": {"substrate": "WSe2", "film": "CaCd2As2", "fit": 1}, "method": "One abrupt interface between two stoichiometric slabs in vacuum, at 0 K, with the film strained to the substrate. Indices are on the axes of each space group's standard setting. Each crystal was relaxed beforehand in r²SCAN+rVV10 in VASP. The learned potential PET-MAD ranked its faces and endings, and with D3 chose the arrangement, and but for magnetic metals and some other magnets set the film's thinning and inner displacements and each slab's far face, which DFT holds as they are. r²SCAN+rVV10 in our DFT code (PAW, 480 eV, dipole correction) relaxed up to 6 Å on each side of the interface, and the same atoms of each slab alone, for up to three pairs of endings. The values are those of the pair with the highest work of separation less the cost of its two cuts, which is the potential's less what the bare slabs gain in DFT. Band edges are those of the unstrained bulk crystals in HSE06, plus any spin–orbit shift from r²SCAN in VASP, lined up by the atoms' potentials in each slab's middle, and followed to the interface along any field there.", "check_against_measurements": {"summary": "The valence offsets were compared with published measurements on 103 pairs, whatever face was measured, and the conduction offsets on 40, many of them derived from measured gaps. They were 0.91 and 0.93 eV off (root mean square). Half of the valence offsets were within 0.38 eV, but 19 missed by over 1 eV, and the worst by 3.9 eV. Sorted afterwards, those with a face that is said to be made neutral by a partly filled plane, or with a warning of a field, did no better than predicting no change, and those with a gap of over 6 eV were about 1.2 eV off. The work and the dipole are unchecked. About a fifth of the library was added after this comparison: most of its magnets, ordered alloys and semimetals, every crystal of over 24 atoms, and those with Pr, Nd or a noble gas.", "properties": {"valence offset": {"bar": "missed, with a mean error in a change of 0.92 eV, against a bar of 0.35 and 1.76 for predicting no change", "least_change_taken_as_resolved": "0.95 eV"}, "conduction offset": {"bar": "missed, with a mean error in a change of 0.70 eV, against a bar of 0.35 and 1.42 for predicting no change", "least_change_taken_as_resolved": "0.95 eV"}}}, "warnings": ["Nothing tests how far the two crystals would react in time, or whether this interface could be grown. Other faces, endings or oxygen contents can give very different values."], "substrate": {"formula": "WSe2", "space_group": "P6_3/mmc", "lattice_lengths_A": [3.299, 3.299, 13.083], "face": "(0001)", "cells_in_the_ending": 1, "outer_planes_before_relaxing": "Se, W at 1.7 Å", "on_the_relaxed_bare_face": "each element's outermost atom lies at a depth of 0.0 Å for Se and 1.7 Å for W", "hse06_gap_eV": 1.42, "r2scan_rvv10_gap_without_spin_orbit_coupling_eV": 1.12, "spin_orbit_coupling_included": true, "bare_ionisation_energy_eV": 5.12, "bare_electron_affinity_eV": 3.7}, "film": {"formula": "CaCd2As2", "space_group": "P-3m1", "lattice_lengths_A": [4.398, 4.398, 7.155], "face": "(0001)", "cells_in_the_ending": 1, "outer_planes_before_relaxing": "Cd, As at 0.9 Å, Ca at 2.6 Å", "on_the_relaxed_bare_face": "each element's outermost atom lies at a depth of 0.0 Å for Cd, 0.6 Å for As and 2.4 Å for Ca", "note": "The lattice lengths are the unstrained crystal's, and the bare levels the strained film's.", "hse06_gap_eV": 0.91, "r2scan_rvv10_gap_without_spin_orbit_coupling_eV": 0.77, "spin_orbit_coupling_included": true, "bare_ionisation_energy_eV": 4.17, "bare_electron_affinity_eV": 3.26}, "fit": "4 cells of CaCd₂As₂(0001) on 7 of WSe₂(0001), with [2-1-10] along [5-4-10], in 66.0 Å² and 164 atoms; the film is strained by −0.8% and −0.8% in the plane and +0.5% along its normal", "values": {"valence_offset_eV": 1.07, "conduction_offset_eV": 0.56, "work_of_separation_J_per_m2": 0.41, "shortest_distance_across_A": 2.96, "interface_dipole_eV": 0.12, "alignment": "staggered (type II), with the lower conduction edge in WSe₂ and the higher valence edge in CaCd₂As₂"}, "standard_errors": {}, "definitions": {"valence_offset_eV": "The film's valence edge less the substrate's.", "conduction_offset_eV": "The film's conduction edge less the substrate's.", "work_of_separation_J_per_m2": "The energy to part the interface into two relaxed slabs, with the film still strained.", "shortest_distance_across_A": "The shortest distance between an atom of the substrate and one of the film.", "interface_dipole_eV": "How far joining raises the film's levels against the substrate's, from where a common vacuum level puts them."}, "search": ["the learned potential PET-MAD, with D3's dispersion, relaxed 32 placings, and has a work of separation of 0.59 J/m² for this one", "WSe₂ ends, before relaxing and in one cell of its face, in Se, W at 1.7 Å", "CaCd₂As₂ ends, before relaxing and in one cell of its face, in Cd, As at 0.9 Å, Ca at 2.6 Å"], "other_endings": [], "bonding": "shortest distance across 2.96 Å (Cd–Se, the film's atom first); contacts within 1.17 times their covalent radii and 0.7 Å of both atoms' shortest: Cd–Se 1.5 per nm² at 2.96 Å", "structure": {"cell_A": [[-1.65, 8.572, 0.0], [-6.599, -5.715, 0.0], [0.0, 0.0, 67.2]], "symbols": "Se W Se Se W Se Se W Se Se W Se Se W Se Se W Se Se W Se Se W Se Se W Se Se W Se Se W Se Se W Se Se W Se Se W Se Se W Se Se W Se Se W Se Se W Se Se W Se Se W Se Se W Se Se W Se Se W Se Se W Se Se W Se Se W Se Se W Se Se W Se Cd As Ca As Cd Cd As Ca As Cd Cd As Ca As Cd Cd As Ca As Cd Cd As Ca As Cd Cd As Ca As Cd Cd As Ca As Cd Cd As Ca As Cd Cd As Ca As Cd Cd As Ca As Cd Cd As Ca As Cd Cd As Ca As Cd Cd As Ca As Cd Cd As Ca As Cd Cd As Ca As Cd Cd As Ca As Cd", "substrate_atoms": 84, "positions_from_the_learned_potential_A": [[-3.29, -1.91, 7.39], [-4.95, -0.96, 9.05], [-3.3, -1.91, 10.71], [-4.95, -0.95, 14.03], [-3.3, -1.9, 15.7], [-4.95, -0.95, 17.36], [-3.3, -1.9, 20.57], [-4.95, -0.95, 22.24], [-3.3, -1.9, 23.9], [-4.96, -0.96, 27.2], [-3.31, -1.91, 28.87], [-4.95, -0.94, 30.52], [-4.94, 0.95, 7.39], [-6.59, 1.9, 9.05], [-4.95, 0.95, 10.71], [-6.6, 1.9, 14.03], [-4.95, 0.95, 15.7], [-6.6, 1.9, 17.36], [-4.95, 0.95, 20.57], [-6.6, 1.9, 22.24], [-4.95, 0.95, 23.9], [-6.62, 1.9, 27.2], [-4.97, 0.95, 28.86], [-6.62, 1.88, 30.52], [-1.64, 0.95, 7.39], [-3.3, 1.9, 9.05], [-1.65, 0.95, 10.71], [-3.3, 1.9, 14.03], [-1.65, 0.95, 15.7], [-3.3, 1.9, 17.36], [-1.65, 0.95, 20.57], [-3.3, 1.9, 22.24], [-1.65, 0.95, 23.9], [-3.31, 1.91, 27.2], [-1.67, 0.95, 28.87], [-3.33, 1.92, 30.52], [-3.29, 3.8, 7.39], [-4.95, 4.76, 9.05], [-3.3, 3.8, 10.71], [-4.95, 4.76, 14.03], [-3.3, 3.81, 15.7], [-4.95, 4.76, 17.36], [-3.3, 3.81, 20.57], [-4.95, 4.76, 22.24], [-3.3, 3.81, 23.9], [-4.97, 4.76, 27.2], [-3.32, 3.82, 28.87], [-4.97, 4.76, 30.53], [-6.59, 3.8, 7.39], [-6.59, -3.82, 9.05], [-6.59, 3.8, 10.71], [-6.6, -3.81, 14.03], [-6.6, 3.81, 15.7], [-6.6, -3.81, 17.36], [-6.6, 3.81, 20.57], [-6.6, -3.81, 22.24], [-6.6, 3.81, 23.9], [-6.61, -3.81, 27.21], [-6.61, 3.8, 28.87], [-6.61, -3.81, 30.51], [-6.59, -1.91, 7.39], [-1.65, 4.76, 9.05], [-6.59, -1.91, 10.71], [-1.65, 4.76, 14.03], [-6.6, -1.9, 15.7], [-1.65, 4.76, 17.36], [-6.6, -1.9, 20.57], [-1.65, 4.76, 22.24], [-6.6, -1.9, 23.9], [-1.66, 4.76, 27.2], [-6.61, -1.9, 28.87], [-1.66, 4.76, 30.53], [-1.64, 6.66, 7.39], [-1.65, -0.96, 9.05], [-1.65, 6.66, 10.71], [-1.65, -0.95, 14.03], [-1.65, 6.67, 15.7], [-1.65, -0.95, 17.36], [-1.65, 6.67, 20.57], [-1.65, -0.95, 22.24], [-1.65, 6.67, 23.9], [-1.66, -0.95, 27.2], [-1.67, 6.66, 28.86], [-1.67, -0.95, 30.53], [-3.31, 5.71, 59.81], [-3.31, -0.95, 59.22], [-4.13, -3.33, 57.41], [-3.31, 5.71, 55.72], [-3.31, -0.96, 54.8], [-3.31, 5.71, 52.89], [-3.31, -0.96, 51.94], [-4.14, -3.34, 50.25], [-3.31, 5.71, 48.55], [-3.31, -0.96, 47.61], [-3.31, 5.71, 45.7], [-3.31, -0.96, 44.75], [-4.14, -3.34, 43.06], [-3.31, 5.71, 41.36], [-3.31, -0.96, 40.41], [-3.31, 5.71, 38.5], [-3.31, -0.96, 37.6], [-4.15, -3.33, 35.87], [-3.32, 5.71, 34.15], [-3.33, -0.95, 33.41], [-2.49, 1.43, 59.81], [-4.14, 3.33, 59.22], [-4.96, 0.95, 57.41], [-2.49, 1.43, 55.72], [-4.14, 3.33, 54.8], [-2.49, 1.42, 52.89], [-4.14, 3.33, 51.94], [-4.96, 0.95, 50.25], [-2.49, 1.43, 48.55], [-4.14, 3.33, 47.61], [-2.49, 1.42, 45.7], [-4.14, 3.33, 44.75], [-4.96, 0.95, 43.06], [-2.49, 1.43, 41.36], [-4.14, 3.33, 40.41], [-2.49, 1.42, 38.5], [-4.14, 3.33, 37.6], [-4.97, 0.95, 35.86], [-2.48, 1.42, 34.18], [-4.14, 3.32, 33.41], [-6.61, 2.86, 59.81], [-6.61, -3.81, 59.22], [-0.84, -0.48, 57.41], [-6.61, 2.85, 55.72], [-6.61, -3.81, 54.8], [-6.61, 2.85, 52.89], [-6.61, -3.81, 51.94], [-0.84, -0.48, 50.25], [-6.61, 2.85, 48.55], [-6.61, -3.81, 47.61], [-6.61, 2.85, 45.7], [-6.61, -3.81, 44.75], [-0.84, -0.48, 43.06], [-6.61, 2.85, 41.36], [-6.61, -3.81, 40.41], [-6.61, 2.85, 38.5], [-6.61, -3.81, 37.61], [-0.83, -0.48, 35.87], [-6.62, 2.87, 34.18], [-6.62, -3.81, 33.36], [-5.79, -1.43, 59.81], [-7.44, 0.47, 59.22], [-1.66, 3.81, 57.41], [-5.79, -1.43, 55.72], [-7.44, 0.47, 54.8], [-5.79, -1.43, 52.89], [-7.44, 0.47, 51.94], [-1.66, 3.81, 50.25], [-5.79, -1.43, 48.55], [-7.44, 0.47, 47.61], [-5.79, -1.43, 45.7], [-7.44, 0.47, 44.75], [-1.66, 3.81, 43.06], [-5.79, -1.43, 41.36], [-7.44, 0.47, 40.41], [-5.79, -1.43, 38.5], [-7.44, 0.47, 37.6], [-1.67, 3.8, 35.87], [-5.81, -1.44, 34.18], [-7.44, 0.48, 33.4]], "relaxed_positions_A": [[-3.29, -1.91, 7.39], [-4.95, -0.96, 9.05], [-3.3, -1.91, 10.71], [-4.95, -0.95, 14.03], [-3.3, -1.9, 15.7], [-4.95, -0.95, 17.36], [-3.3, -1.9, 20.57], [-4.95, -0.95, 22.24], [-3.3, -1.9, 23.9], [-4.96, -0.95, 27.14], [-3.31, -1.9, 28.81], [-4.95, -0.94, 30.47], [-4.94, 0.95, 7.39], [-6.59, 1.9, 9.05], [-4.95, 0.95, 10.71], [-6.6, 1.9, 14.03], [-4.95, 0.95, 15.7], [-6.6, 1.9, 17.36], [-4.95, 0.95, 20.57], [-6.6, 1.9, 22.24], [-4.95, 0.95, 23.9], [-6.61, 1.91, 27.14], [-4.96, 0.95, 28.8], [-6.61, 1.89, 30.47], [-1.64, 0.95, 7.39], [-3.3, 1.9, 9.05], [-1.65, 0.95, 10.71], [-3.3, 1.9, 14.03], [-1.65, 0.95, 15.7], [-3.3, 1.9, 17.36], [-1.65, 0.95, 20.57], [-3.3, 1.9, 22.24], [-1.65, 0.95, 23.9], [-3.31, 1.91, 27.14], [-1.67, 0.96, 28.81], [-3.32, 1.91, 30.47], [-3.29, 3.8, 7.39], [-4.95, 4.76, 9.05], [-3.3, 3.8, 10.71], [-4.95, 4.76, 14.03], [-3.3, 3.81, 15.7], [-4.95, 4.76, 17.36], [-3.3, 3.81, 20.57], [-4.95, 4.76, 22.24], [-3.3, 3.81, 23.9], [-4.96, 4.76, 27.15], [-3.31, 3.81, 28.81], [-4.96, 4.76, 30.49], [-6.59, 3.8, 7.39], [-6.59, -3.82, 9.05], [-6.59, 3.8, 10.71], [-6.6, -3.81, 14.03], [-6.6, 3.81, 15.7], [-6.6, -3.81, 17.36], [-6.6, 3.81, 20.57], [-6.6, -3.81, 22.24], [-6.6, 3.81, 23.9], [-6.61, -3.81, 27.16], [-6.61, 3.8, 28.81], [-6.61, -3.81, 30.47], [-6.59, -1.91, 7.39], [-1.65, 4.76, 9.05], [-6.59, -1.91, 10.71], [-1.65, 4.76, 14.03], [-6.6, -1.9, 15.7], [-1.65, 4.76, 17.36], [-6.6, -1.9, 20.57], [-1.65, 4.76, 22.24], [-6.6, -1.9, 23.9], [-1.66, 4.76, 27.15], [-6.6, -1.9, 28.82], [-1.66, 4.76, 30.49], [-1.64, 6.66, 7.39], [-1.65, -0.96, 9.05], [-1.65, 6.66, 10.71], [-1.65, -0.95, 14.03], [-1.65, 6.67, 15.7], [-1.65, -0.95, 17.36], [-1.65, 6.67, 20.57], [-1.65, -0.95, 22.24], [-1.65, 6.67, 23.9], [-1.66, -0.95, 27.15], [-1.66, 6.67, 28.81], [-1.66, -0.95, 30.49], [-3.32, 5.72, 59.89], [-3.32, -0.95, 59.3], [-4.14, -3.33, 57.49], [-3.32, 5.72, 55.8], [-3.32, -0.95, 54.88], [-3.32, 5.71, 52.97], [-3.32, -0.95, 52.02], [-4.14, -3.33, 50.33], [-3.31, 5.72, 48.63], [-3.32, -0.95, 47.68], [-3.32, 5.71, 45.77], [-3.32, -0.95, 44.83], [-4.14, -3.33, 43.13], [-3.31, 5.72, 41.44], [-3.32, -0.95, 40.49], [-3.32, 5.71, 38.58], [-3.31, -0.95, 37.65], [-4.15, -3.34, 35.95], [-3.32, 5.71, 34.14], [-3.33, -0.95, 33.5], [-2.49, 1.43, 59.89], [-4.14, 3.34, 59.3], [-4.96, 0.96, 57.49], [-2.49, 1.43, 55.8], [-4.14, 3.33, 54.88], [-2.49, 1.43, 52.97], [-4.14, 3.33, 52.02], [-4.96, 0.95, 50.33], [-2.49, 1.43, 48.63], [-4.14, 3.33, 47.68], [-2.49, 1.43, 45.77], [-4.14, 3.33, 44.83], [-4.96, 0.95, 43.13], [-2.49, 1.43, 41.44], [-4.14, 3.33, 40.49], [-2.49, 1.43, 38.58], [-4.14, 3.34, 37.65], [-4.97, 0.95, 35.95], [-2.48, 1.41, 34.18], [-4.14, 3.32, 33.5], [-6.62, 2.86, 59.89], [-6.62, -3.81, 59.3], [-0.84, -0.47, 57.49], [-6.61, 2.86, 55.8], [-6.61, -3.81, 54.88], [-6.62, 2.86, 52.97], [-6.61, -3.81, 52.02], [-0.84, -0.48, 50.33], [-6.61, 2.86, 48.63], [-6.61, -3.81, 47.68], [-6.62, 2.86, 45.77], [-6.61, -3.81, 44.83], [-0.84, -0.48, 43.13], [-6.61, 2.86, 41.44], [-6.61, -3.81, 40.49], [-6.62, 2.86, 38.58], [-6.61, -3.81, 37.65], [-0.84, -0.47, 35.95], [-6.62, 2.86, 34.18], [-6.62, -3.82, 33.43], [-5.79, -1.43, 59.89], [-7.44, 0.48, 59.3], [-1.66, 3.81, 57.49], [-5.79, -1.43, 55.8], [-7.44, 0.48, 54.88], [-5.79, -1.43, 52.97], [-7.44, 0.48, 52.02], [-1.67, 3.81, 50.33], [-5.79, -1.43, 48.63], [-7.44, 0.48, 47.68], [-5.79, -1.43, 45.77], [-7.44, 0.48, 44.83], [-1.67, 3.81, 43.13], [-5.79, -1.43, 41.44], [-7.44, 0.48, 40.49], [-5.79, -1.43, 38.58], [-7.44, 0.48, 37.65], [-1.67, 3.8, 35.95], [-5.81, -1.45, 34.18], [-7.43, 0.48, 33.5]], "largest_force_eV_per_A": 0.017}, "run_times": ["structure search with the learned potential PET-MAD and D3 (164 atoms): 86 s on 16 vCPUs (Intel Xeon).", "r²SCAN+rVV10 potentials and edges of a bulk crystal in our DFT code, 2 runs (5 to 6 atoms): 4 to 6 s each on 16 vCPUs (AMD EPYC).", "HSE06 band edges of a bulk crystal in our DFT code, 2 runs (5 to 6 atoms): 9 to 15 s each on 16 vCPUs (AMD EPYC).", "r²SCAN+rVV10 relaxation of a slab in our DFT code, 3 runs (80 to 164 atoms): 42 to 643 s each on 16 vCPUs (AMD EPYC).", "r²SCAN+rVV10 single point of a slab in our DFT code (164 atoms): 488 s on 60 vCPUs (Intel Xeon).", "r²SCAN+rVV10 single point of a slab in our DFT code, 2 runs (80 to 84 atoms): 92 to 154 s each on 16 vCPUs (AMD EPYC)."]}